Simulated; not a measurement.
{"reaction": "B(CH3)(NH2)2 + NH3 → B(NH2)3 + CH4", "what": "Protolysis in the gas: the NH2 of NH3 takes the place of CH3 on B, and that leaves with its H.", "about": "One reaction of two uncharged molecules in the gas. The first is a precursor for atomic layer or chemical vapour deposition, a fragment of one or the product of its earlier exchanges, and the other a co-reactant, etchant, by-product or radical that it may meet. Such reactions run where doses overlap, and are only analogues of those on a surface. The reaction was listed by rule, so the same pair may react faster in another way, and its molecules may never have been made. Each is taken as a monomer, though some, such as BH3 and many of Al's, dimerise. Formulas show which atoms are joined, and no multiple bonds.", "method": {"program": "PySCF 2.15.1, in Gaussian basis sets with density fitting. Elements beyond Kr have scalar-relativistic core potentials, and lighter ones no relativity.", "search": "The learned potential OrbMol-v2 searched each molecule's shapes, conformers and spins. It sought the path from random guesses with the bonds half made, and by drawing the free molecules together, and followed each saddle down on both sides. Isomers of one complex are taken to interconvert freely.", "structures": "The lowest few forms of each molecule and the lowest path's saddles were relaxed in ωB97X-D3(BJ), in def2-TZVP with def2-SVP on C and H. So were that path's intermediates, and the reactants' complex and the deepest one where the potential binds them by over 34 kJ/mol, in one whole spin. That functional also gave the harmonic vibrations (by finite differences), the dipoles, the Mayer bond orders and the Hirshfeld charges, whose free atoms are spherical, spin-restricted Hartree–Fock ones.", "energies": "Single points on those structures in def2-TZVPD, with no counterpoise correction. ωB97M-V is the main method, and each molecule has the spin that is lowest in it. Open shells are unrestricted, and so is a singlet saddle, pair's complex or molecule with a partly filled d shell, where ωB97X-D3(BJ) finds that lower. Those states were tested for stability only in that functional, from which the others start. The d⁰ molecules of Cr, Ru and Os were tested too, unless a doubt says otherwise, but are taken as open shells only where all four functionals prefer that by 8 kJ/mol or more, since exact exchange favours it. Other singlet molecules are restricted and untested. r²SCAN has no exact exchange, and usually puts barriers too low. Spin–orbit coupling is left out, but for the levels of free O, OH and halogen atoms, which are from separate first-order PBE0 runs in our DFT code.", "CCSD(T)": "On restricted Hartree–Fock orbitals with a frozen core, in def2-TZVPP, plus MP2's change on going to def2-QZVPP. It isn't extrapolated to a complete basis. Transition metals' outer s and p shells, and the d shells of Ga to Br and In to I, are correlated in these valence bases with no counterpoise correction, which overbinds their saddles and complexes (by up to 26 kJ/mol, or 39%, in a few tests in MP2).", "thermal_terms": "Ideal gases at 1 bar, of rigid rotors with unscaled harmonic vibrations, each in one conformer. The entropy of modes under about 100 cm⁻¹ is damped by Grimme's formula. All the methods share these terms.", "rates": "Transition-state theory from the free reactants over each saddle, with Eckart's tunnelling. That is in series with their meeting, as hard spheres 5 Å across, and with the products' parting, by detailed balance with such a meeting (or for a single product, with its falling apart at kT/h). They're forward rates, in the limit of high pressure, with any complex in a steady state. An error of 10 kJ/mol changes one eightfold at 300 °C. The shared entropies' error can be tenfold too, and isn't in the spread."}, "known_errors": ["Against measurements on small molecules, ωB97M-V missed three of our five marks. Its reaction enthalpies are off by 7 kJ/mol on average (8%) in 27 cases with no transition metal, which passed, and by 20 (24%) in 14 with one, which missed. Its 16 rates of abstraction are off threefold on average, which passed. Its 12 other rates are off twentyfold, and their changes between like cases by 106%, which missed. The worst are its only two of transition metals: Ti(NMe2)4 with NH3 is ten million times too slow, for no known reason, and Fe(CO)4 with H2, which changes spin, 20,000 times too fast. Its 20 activation energies are off by 7 kJ/mol (42%), which missed. In that order CCSD(T), which lacks that Ti case, is off by 6%, 16%, elevenfold, eightfold and 21%. Four more cases have no calculated rate. Nearly all the rates are of silanes and germanes, and none is of Mo, W, Ru, Rh or Ir, nor of an exchange between centres, a silylation, an addition to an oxo or a transfer of O.", "In 47 random cases with a rate, most of them small, a separate search from other random starts gave one over ten times higher in 1 (2%), by 300,000 times, and over ten times lower in 2.", "DFT refines only the potential's lowest saddle for a stage, unless that fails. "], "molecules": {"B(CH3)(NH2)2": {"spin": "singlet", "reacting_bonds": ["B–C 1.59 Å, order 1.17"], "charges_e": ["B +0.18"], "dipole_D": 0.99, "symmetry_number": 2}, "NH3": {"spin": "singlet", "reacting_bonds": ["H–N 1.01 Å, order 1.00"], "dipole_D": 1.7, "symmetry_number": 3}, "B(NH2)3": {"spin": "singlet", "reacting_bonds": ["B–N 1.43 Å, order 1.33"], "charges_e": ["B +0.20"], "dipole_D": 0.03, "symmetry_number": 6}, "CH4": {"spin": "singlet", "reacting_bonds": ["H–C 1.10 Å, order 1.00"], "dipole_D": 0.0, "symmetry_number": 12}}, "reaction_enthalpy_at_298_K_kJ_mol": {"ωB97M-V": -72.8, "PW6B95-D3(BJ)": -75.1, "PBE0-D3(BJ)": -70.7, "r²SCAN-D4": -73.7, "CCSD(T)": -70.5, "range": "4.6 kJ/mol, 6% of their mean size", "signs": "agree"}, "of_which_zero_point_kJ_mol": -4.2, "reaction_entropy_at_298_K_J_mol_K": 3.2, "ωB97M-V_reaction_free_energy_at_1_bar_kJ_mol": {"100 °C": -73.8, "200 °C": -73.9, "300 °C": -74.0, "400 °C": -74.0}, "paths": [{"whole_spin": "singlet", "tries": 184, "path": "The lowest found. A lower one may exist.", "stages": [{"saddle_between": "the reactants' complex and the products' complex, by descents on the potential, whose saddle is like this one", "imaginary_mode_cm-1": "1591i", "enthalpy_over_the_free_reactants_at_298_K_kJ_mol": {"ωB97M-V": 203.6, "PW6B95-D3(BJ)": 206.6, "PBE0-D3(BJ)": 190.7, "r²SCAN-D4": 189.3, "CCSD(T)": 210.1, "range": "20.8 kJ/mol, 10% of their mean size", "signs": "agree"}, "of_which_zero_point_kJ_mol": -6.4, "entropy_at_298_K_J_mol_K": -140.3, "parting": ["B–C 2.00 Å, order 0.65", "H–N 1.24 Å, order 0.46"], "forming": ["B–N 1.60 Å, order 0.77", "H–C 1.45 Å, order 0.40"], "other_bonds_between_the_two": ["B–H 1.57 Å, order 0.16"], "charge_on_the_first_reactants_atoms_e": -0.16, "structure_Å": "C 0.00 0.00 0.00; H 0.90 -0.50 -0.40; H -0.89 -0.52 -0.41; H 0.00 -0.17 1.09; B -0.07 1.97 0.34; N -1.43 2.23 0.85; H -1.48 2.61 1.78; H -2.14 1.52 0.71; N 1.06 2.42 1.14; H 1.99 2.35 0.74; H 1.09 2.12 2.10; N 0.10 2.30 -1.22; H 0.07 1.09 -0.96; H -0.70 2.78 -1.62; H 0.97 2.74 -1.51"}]}], "rates": {"°C": [100, 200, 300, 400], "log10_rate_constant_cm3_per_molecule_and_s": {"ωB97M-V": [-41.1, -35.4, -31.5, -28.7], "PW6B95-D3(BJ)": [-41.5, -35.7, -31.8, -28.9], "PBE0-D3(BJ)": [-39.3, -34.0, -30.3, -27.6], "r²SCAN-D4": [-39.1, -33.8, -30.2, -27.5], "CCSD(T)": [-42.0, -36.1, -32.1, -29.2], "range": [2.9, 2.3, 1.9, 1.7]}, "ωB97M-V_log10_chance_per_collision": [-31.9, -26.3, -22.4, -19.6], "ωB97M-V_limited_at_300_°C_by": "a saddle", "ωB97M-V_tunnelling_factor_at_the_highest_saddle": [12.0, 3.4, 2.2, 1.7]}, "run_times": ["search over shapes, conformers and spins, with the learned potential OrbMol-v2, 4 runs (4 to 11 atoms): 9 to 31 s each on 4 vCPUs (AMD EPYC, Intel Xeon).", "ωB97X-D3(BJ) relaxations and vibrations, and single points in four functionals, in PySCF, 3 runs (4 to 11 atoms): 15 to 166 s each on 4 vCPUs (AMD EPYC).", "ωB97X-D3(BJ) relaxations and vibrations, and single points in four functionals, in PySCF (10 atoms): 102 s on 8 vCPUs (AMD EPYC).", "search for a reaction's path, with the learned potential OrbMol-v2, 2 runs (15 atoms): 340 to 545 s each on 16 vCPUs (AMD EPYC).", "ωB97X-D3(BJ) saddle search and vibrations, and single points in four functionals, in PySCF (15 atoms): 241 s on 8 vCPUs (AMD EPYC).", "CCSD(T) in a triple-zeta basis, and MP2 in that and a quadruple-zeta one, in PySCF (15 atoms): 834 s on 16 vCPUs (AMD EPYC).", "CCSD(T) in a triple-zeta basis, and MP2 in that and a quadruple-zeta one, in PySCF, 2 runs (10 to 11 atoms): 74 to 247 s each on 8 vCPUs (AMD EPYC).", "CCSD(T) in a triple-zeta basis, and MP2 in that and a quadruple-zeta one, in PySCF, 2 runs (4 to 5 atoms): 7 to 8 s each on 4 vCPUs (AMD EPYC)."]}